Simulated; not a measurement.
{"property": "local vibrational modes of a defect", "host": "orthorhombic Si₂N₂O", "formula": "Si2N2O", "defect": "Al on a site of Si paired with Al on a site of Si", "symbol": "Al_Si–Al_Si", "charge": "0", "space_group_of_the_host": "Cmc2_1", "series": ["Local modes of Al on a site of Si paired with another defect, in orthorhombic Si₂N₂O", "Local modes of Al_Si–Al_Si in orthorhombic Si₂N₂O, by charge", "Local modes of Al_Si–Al_Si(0) across hosts"], "method": "Every value is calculated by DFT, and not measured, in the plane-wave PAW program VASP 6.6.1, and is in the meta-GGA r²SCAN unless it's under another method's name. The cell has 80 sites, on the lattice of r²SCAN in our DFT code, with one mean-value k-point, a cutoff of 500 eV and the PAW files Al, N_GW_new, O_GW_new and Si. Each run began with a rough one in PBEsol. The form and spin that it starts from were the lowest at this charge in HSE06, in a search of many sites, shapes and spins in our DFT code, on an earlier build, in which this charge is stable for some Fermi levels. That leaves out states whose carrier spreads into the host's bands. Such a search misses a lower form in about 4% of cases. r²SCAN relaxed that start, and moved the light atom (Al#1) by ±0.02 Å along three axes. The other force constants began as the perfect supercell's in r²SCAN, with guessed springs for new bonds. Those that a local mode needs were then calculated, by further moves along it, until at least 95% of it lay along calculated moves. That analysis is by our own code. To compare methods, the screened hybrid HSE06 and the GGAs PBEsol and RPBE were each set to relax the defect in that cell, and to move it there along the highest of those modes, up to three (only the highest of a degenerate set), allowing for a small change in their shape. All keep that one lattice. Each method's own would change its values. There is no dispersion term, spin–orbit coupling, temperature or zero-point expansion of the lattice.", "lab_check": "For modes of heavier atoms, r²SCAN passed a check against 45 measured lines in semiconductors, with none in an oxide. It found no mode for one. Its harmonic values of the rest were 2.0% off on average and 9% at worst, and its changes between defects in one host were 8% off, with the right sign in 269 of the 270 that were over 3%. HSE06 was about 2% off, and PBEsol and RPBE 3 to 4% too low. Over both H and heavier atoms, 45 isotope shifts were 4.6% off. Most of the measured lines were read in abstracts, reviews and tables, and no mode in a gap of the host's bands was among them.", "known_error": "In 95 defects in oxides, nitrides and other crystals with wide gaps, a cell of about twice this size changed local modes by 0.5% on average and 2.6% at most, but for one that relaxed otherwise. A 2×2×2 k-mesh changed those of about 120 defects by 0.2% on average and 3% at most. Harder PAW files at 950 eV changed 115 defects' modes by 0.5% on average and 7% at most. Moving every atom changed three defects' by at most 0.2%. A mode near a band's edge can count as local in one cell and not in another, and one can be missed if it's weakly localised, above all in a gap, or if it lies mostly on a displaced neighbour. Under 1,000 cm⁻¹ HSE06's values, which come from its forces, are now and then rough. ", "definitions": "A local mode here lies outside the perfect crystal's phonon bands (over 1% above their top, or in a gap and 2.5% clear of them), and has at least 30% of its kinetic energy on the light atoms and their neighbours. The defect's other atoms may have modes of their own, which are given apart, and only where they were calculated and lie over 2% above the bands. The point group is that of the atoms within about 3 Å of the defect, to 0.05 Å. Modes that it makes degenerate are given as one, at their mean, since the cell's shape and its k-points can split them, and can lower the point group too. Wavenumbers are harmonic unless they're called anharmonic, and are for each element's commonest isotope. Whether a mode shows in infrared absorption or Raman scattering isn't calculated. A light atom's force constants and own wavenumbers are with every other atom held, along its three principal axes, and aren't lines of a spectrum. Its quartiles are those of the wavenumbers among which its kinetic energy along that axis is shared once all atoms move. Inside the host's bands these are rough, since they rest mostly on the perfect crystal's force constants, and are no sharp lines. A small v is a vacancy.", "notes": ["In r²SCAN an empty level lies only 0.22 eV above a filled one of the same spin, which can soften its modes too much."], "structure_in_r²SCAN": {"shape": "One Al lies on a 4-fold site of Si, with 1 O at 1.70 Å and 3 N at 1.82 to 1.85 Å. One Al lies on a 4-fold site of Si, with 1 O at 1.69 Å and 3 N at 1.81 to 1.86 Å. Those two atoms are 3.23 Å apart.", "point_group": "C1", "atoms_Å": {"Al#1": "0.000 0.000 0.000", "O#2": "-1.628 0.388 0.252", "N#3": "1.117 1.172 0.809", "N#4": "0.515 -0.283 -1.753", "N#5": "0.412 -1.606 0.846", "Al#6": "1.464 -2.875 0.004", "N#7": "0.967 -3.018 -1.756"}, "largest_force_left_eV/Å": 0.008}, "electrons_in_r²SCAN": {"net_spin_μB": 2, "moments_in_the_atoms'_spheres_μB": {"N#3": 0.06, "N#4": 0.23, "N#5": 0.54, "N#7": 0.18}, "least_gap_within_one_spin_at_the_k_point_eV": 0.22, "energies_of_other_net_spins_above_it_unrelaxed_eV": {"0 μB, with every electron paired (opposed spins weren't tried, and may lie lower)": 0.42, "4 μB": 6.29}}, "top_of_the_host's_phonon_bands_in_r²SCAN": "1209 cm⁻¹, from the force constants of a perfect cell of 160 sites. Those lack the long-range field of the longest longitudinal optical waves, which may lie higher, or in a gap. Without that field a gap among the optical bands can also close, and a mode in it then isn't listed.", "local_modes": [{"r²SCAN_wavenumber_cm⁻¹": 834, "degeneracy": 1, "lies": "in the gap between the host's phonon bands, from 768 to 890 cm⁻¹", "motion": "It mainly stretches N#4–Al#1.", "shares_of_its_kinetic_energy": {"N#4": 0.64, "Al#1": 0.11, "N#7": 0.04}, "moves_for_a_longest_of_1": {"Al#1": "-0.12 0.07 0.27", "N#4": "0.28 -0.21 -0.93", "N#5": "0.04 -0.05 -0.05", "Al#6": "-0.06 0.00 -0.08", "N#7": "0.08 0.07 0.21"}, "changes_of_bonds_with_those_moves": {"Al#1–O#2": -0.18, "Al#1–N#3": -0.11, "Al#1–N#4": 1.29}, "isotopes_in_r²SCAN": [{"change": "¹⁵N in place of ¹⁴N at N#4", "wavenumber_cm⁻¹": 816, "shift_cm⁻¹": -18.0}], "by_method_cm⁻¹": {"r²SCAN": 834, "HSE06": 776, "PBEsol": 829, "RPBE": 823}, "methods'_range_as_%_of_their_mean": 7.2}, {"r²SCAN_wavenumber_cm⁻¹": 796, "degeneracy": 1, "lies": "in the gap between the host's phonon bands, from 768 to 890 cm⁻¹, but so near them that the longest longitudinal optical waves, which the cell lacks, may reach it", "motion": "It mainly stretches N#5–Al#1.", "shares_of_its_kinetic_energy": {"N#5": 0.68, "Al#1": 0.11, "Al#6": 0.1}, "moves_for_a_longest_of_1": {"Al#1": "-0.12 0.24 -0.10", "O#2": "0.02 -0.03 -0.04", "N#4": "-0.03 0.00 0.10", "N#5": "0.46 -0.88 0.07", "Al#6": "-0.22 0.15 0.07"}, "changes_of_bonds_with_those_moves": {"Al#1–O#2": -0.18, "Al#1–N#4": -0.12, "Al#1–N#5": 1.18}, "isotopes_in_r²SCAN": [{"change": "¹⁵N in place of ¹⁴N at N#5", "no_value": "It then mixes with other modes, or no longer counts as local."}], "by_method_cm⁻¹": {"r²SCAN": 796, "HSE06": 792, "PBEsol": 815, "RPBE": 803}, "methods'_range_as_%_of_their_mean": 2.9}], "light_atoms_in_r²SCAN": [{"atom": "Al#1", "neighbours_Å": {"O#2": 1.692, "N#3": 1.81, "N#4": 1.849, "N#5": 1.862}, "principal_axes": [{"axis": "-0.99 0.09 0.07", "force_constant_eV/Å²": 34.2, "own_wavenumber_cm⁻¹": 587, "quartiles_cm⁻¹": [280, 480, 700]}, {"axis": "0.12 0.73 0.67", "force_constant_eV/Å²": 24.0, "own_wavenumber_cm⁻¹": 492, "quartiles_cm⁻¹": [310, 400, 540]}, {"axis": "-0.01 -0.67 0.74", "force_constant_eV/Å²": 19.3, "own_wavenumber_cm⁻¹": 441, "quartiles_cm⁻¹": [270, 360, 430]}]}], "bonds_by_method_Å": {"Al#1–O#2": {"r²SCAN": 1.692, "HSE06": 1.678, "PBEsol": 1.707, "RPBE": 1.712}}, "host_crystal": {"primitive_cell_Å": ["0.0000 0.0000 4.8559", "4.4423 2.7505 0.0000", "-4.4423 2.7505 0.0000"], "supercell_matrices": {"80 sites": [[0, 2, 0], [1, -1, -2], [-2, 1, 0]]}}, "run_times": ["r²SCAN relaxation, force constants and local modes, in VASP, in the small cell (80 atoms): 3,779 s on 16 vCPUs (AMD EPYC).", "HSE06 relaxation and displacements, in VASP, in the small cell (80 atoms): 4,237 s on 32 vCPUs (Intel Xeon).", "PBEsol relaxation and displacements, in VASP, in the small cell (80 atoms): 483 s on 16 vCPUs (AMD EPYC).", "RPBE relaxation and displacements, in VASP, in the small cell (80 atoms): 1,011 s on 16 vCPUs (AMD EPYC).", "r²SCAN single point at another spin, in VASP, in the small cell, 2 runs (80 atoms): 119 to 201 s each on 16 vCPUs (Intel Xeon)."]}